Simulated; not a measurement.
{"formula": "Fr2CaI2Cl2", "space_group": "I4/mmm", "property": "Bader charges", "method": {"name": "r²SCAN+rVV10, with Bader's analysis of the density", "program": "our DFT code", "known_error": "In our tests on over 100 crystals, our DFT code's and VASP's mean charges of an element differed by 0.01 e in the median, and by about 0.3 e at most, in perchlorates, where our DFT code's match a calculation with all the electrons."}, "notes": ["A Bader charge is not an oxidation state: in a salt it's usually smaller, and in an alloy it also counts how the atoms share the space.", "Our own script averages the atoms' charges, and gives any maximum of the density on a bond between two like atoms of a non-metal or metalloid to those atoms.", "The values leave out spin–orbit coupling.", "The remaining notes are on the crystal's structure and ground state.", "Nearly all the compounds of Fr from which the hull is built are copies of like elements' compounds, so a missing competing phase is likelier than usual.", "The gap of a halide in r²SCAN+rVV10 is typically 25 to 35% too narrow, by our tests.", "With spin–orbit coupling a gap in r²SCAN+rVV10 is usually too narrow, so it needn't be nearer the real one than the gap without."], "values": {"mean_charges_e": {"Fr": 0.84, "Ca": 1.57, "I": -0.79, "Cl": -0.84}, "mean_basin_volumes_Å3": {"Fr": 43.3, "Ca": 13.6, "I": 57.7, "Cl": 33.2}}, "structure": {"cell": {"a": 5.485, "c": 19.085}, "sites": [["Fr", "4e", 0, 0, 0.3679], ["Ca", "2a", 0, 0, 0], ["I", "4e", 0, 0, 0.1637], ["Cl", "4c", 0, 0.5, 0]], "relaxed_in": "r²SCAN+rVV10", "starting_structure": "a guess, made by putting other elements into another crystal's structure, with its cell estimated from like compounds, by learned potentials and a fit to DFT's volumes"}, "ground_state": {"method": "r²SCAN+rVV10", "program": "our DFT code", "energy_above_hull_meV_per_atom": 0, "magnetic_order": "none"}, "run_times": {"this_property": ["Our DFT code, r²SCAN+rVV10 single point with Bader charges (7 atoms, 147 k-points): 32 s on 4 vCPUs (Intel Xeon)."]}}